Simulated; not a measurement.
{"formula": "Na(NH3)2NH2", "space_group": "C222_1", "property": "orbital make-up of the electronic states", "method": {"name": "r²SCAN+rVV10, with Löwdin's projections of the states", "program": "our DFT code", "known_error": "In our tests on 61 crystals, our DFT code and VASP agreed within 0.05 eV on a centre and 1 point on a share nine times in ten, but another choice of orbitals often changes a share by 10 to 60% of itself, and typically moves a centre by 0.1 eV, or by 0.3 for an early metal's d and 0.7 for a metal's p."}, "notes": ["Our DFT code projects the states on free atoms' orbitals, made orthogonal by Löwdin's method, and our own script averages over energy, so counts and shares are approximate.", "A shell's centre is the mean energy of the middle 80% of its filled states, over all its element's atoms, and its marks are the means around their 10% and 90% points. Its count includes its share of the bonds, so a formally empty shell has one too.", "What a shell has below the lowest energy that is counted, as in the 2s bands of N, O and F, is left out, so its count can be short.", "Energies are from the valence-band top, and states are counted down to −12 eV. A shell may have gaps between its marks, so its centre is a mean and needn't be a level. Weight in a distant band can pull a mark far out, and the centre too.", "The shares of the highest filled and the lowest empty state are means over any states that are degenerate with them. Those within 0.3 eV can differ, since a flatter band nearby can outweigh that state.", "The remaining notes are on the crystal's structure and ground state.", "The gap in r²SCAN+rVV10 is typically 20 to 30% too narrow, by our tests."], "caution": "Some of these results are doubtful; see the notes after them.", "values": {"filled_shells": {"N 2p": {"electrons_per_atom": 4.4, "centre_eV": -4.33, "lower_mark_eV": -7.4, "upper_mark_eV": -0.6}, "H 1s": {"electrons_per_atom": 0.5, "centre_eV": -6.71, "lower_mark_eV": -7.5, "upper_mark_eV": -4.4}}, "shares_within_0.3_eV_of_the_valence_band_top_percent": {"N 2p": 94, "H 1s": 3, "the rest": 3}, "shares_within_0.3_eV_of_the_conduction_band_bottom_percent": {"H 1s": 30, "N 2p": 6, "the rest": 64}, "shares_of_the_highest_filled_state_percent": {"N 2p": 96, "H 1s": 1, "the rest": 2}, "shares_of_the_lowest_empty_state_percent": {"H 1s": 29, "N 2p": 3, "the rest": 68}}, "structure": {"cell": {"a": 6.42, "b": 10.001, "c": 5.831}, "sites": [["Na", "4b", 0, 0.0694, 0.25], ["N", "4a", 0.718, 0, 0], ["N", "8c", 0.2276, 0.1716, 0.9559], ["H", "8c", 0.1229, 0.3506, 0.5012], ["H", "8c", 0.1177, 0.4924, 0.8646], ["H", "8c", 0.2213, 0.1475, 0.7856], ["H", "8c", 0.2176, 0.2741, 0.9652]], "relaxed_in": "r²SCAN+rVV10", "starting_structure": "a guess, made by putting other elements into another crystal's structure, and relaxing or resizing it with learned potentials"}, "ground_state": {"method": "r²SCAN+rVV10", "program": "our DFT code", "energy_above_hull_meV_per_atom": 1, "magnetic_order": "none"}, "notes_on_the_results": {"notes": ["The rest of the states lies in shells that aren't named, such as most elements' outer s, or in no orbital, as between the atoms. At the conduction-band bottom it is so large that the named shells are a poor description. Most metals' empty p shells aren't projected on, so their neighbours' counts and shares take in part of that weight."]}, "run_times": {"this_property": ["Our DFT code, r²SCAN+rVV10 single point with density of states (24 atoms, 5×5×5 k-mesh, 10×10×10 k-mesh for the density of states): 24 s on 16 vCPUs (Intel Xeon)."]}}